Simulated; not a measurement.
{"series": "Competing phases: perovskite ATiO₃ with 4 K for A and 4 Ta for Ti in 8 formula units, with its cations in a quasi-random order, stress-free", "what_changes": "A", "about": "These values are gathered from the members' own records, and the series may have further members that aren't given here. A pair of members is compared in the methods that have both. The methods disagree on it if two put it in opposite orders, each by more than any stated margin, and it's otherwise too close to tell if one is within that margin. Signs are counted likewise. A percentage is null where the mean size is within the margin. Agreement between methods doesn't show that they're right.", "quantities": [{"quantity": "its energy over the compounds into which it could split, in meV per formula unit", "methods_and_checks": ["DFT in VASP at 0 K, in small ordered cells, from structures that the learned potential PET-MAD proposed. Each functional has its own relaxations, but for HSE06, which is on the r²SCAN+rVV10 structures. For such cells it has no check against measurements. A doped cell is one arrangement in one shape of cell, either of which can decide the sign of a change."], "members": [{"member": "Ba", "note": "As the cell repeats, its added K and Ta atoms form an endless network of sites under 4 Å apart.", "r²SCAN+rVV10": 69.2, "PBEsol": 57.3, "LDA": 71.0, "HSE06": 55.3}, {"member": "Ca", "note": "As the cell repeats, its added K and Ta atoms form an endless network of sites under 4 Å apart. ", "r²SCAN+rVV10": 174.2, "PBEsol": 171.9, "LDA": 188.9, "HSE06": 164.5}], "agreement": {"margin": 1.5, "all methods": {"on_each_member's_sign": {"agree": 2, "disagree": 0}, "on_each_pair's_order": {"agree": 1, "disagree": 0}}, "PBEsol against r²SCAN+rVV10": {"on_each_member's_sign": {"agree": 2, "disagree": 0}, "on_each_pair's_order": {"agree": 1, "disagree": 0}, "mean_difference": -7.1, "mean_absolute_difference_as_percent_of_the_mean_size": 5.8, "mean_absolute_difference_in_changes_between_members_as_percent_of_their_mean_size": 9.1}, "LDA against r²SCAN+rVV10": {"on_each_member's_sign": {"agree": 2, "disagree": 0}, "on_each_pair's_order": {"agree": 1, "disagree": 0}, "mean_difference": 8.25, "mean_absolute_difference_as_percent_of_the_mean_size": 6.8, "mean_absolute_difference_in_changes_between_members_as_percent_of_their_mean_size": 12.3}, "HSE06 against r²SCAN+rVV10": {"on_each_member's_sign": {"agree": 2, "disagree": 0}, "on_each_pair's_order": {"agree": 1, "disagree": 0}, "mean_difference": -11.8, "mean_absolute_difference_as_percent_of_the_mean_size": 9.7, "mean_absolute_difference_in_changes_between_members_as_percent_of_their_mean_size": 4.0}}}]}